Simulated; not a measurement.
{"material": "Fm-3m PbSe(100) on Pnma YCuS₂(100)", "family": "junctions of semiconductors and insulators", "design": {"substrate": "YCuS2", "film": "PbSe", "fit": 1}, "method": "One abrupt interface between two stoichiometric slabs in vacuum, at 0 K, with the film strained to the substrate. Indices are on the axes of each space group's standard setting. Each crystal was relaxed beforehand in r²SCAN+rVV10 in VASP. The learned potential PET-MAD ranked its faces and endings, and with D3 chose the arrangement, and but for magnetic metals and some other magnets set the film's thinning and inner displacements and each slab's far face, which DFT holds as they are. r²SCAN+rVV10 in our DFT code (PAW, 480 eV, dipole correction) relaxed up to 6 Å on each side of the interface, and the same atoms of each slab alone, for up to three pairs of endings. The values are those of the pair with the highest work of separation less the cost of its two cuts, which is the potential's less what the bare slabs gain in DFT. Band edges are those of the unstrained bulk crystals in HSE06, plus any spin–orbit shift, lined up by the atoms' potentials in each slab's middle, and followed to the interface along any field there. The spin–orbit shifts of PbSe are HSE06's own, on that build. They're how far the whole zone's edges move, against the mean potential, when the coupling is turned on. The spin–orbit shifts of YCuS₂ are from r²SCAN in VASP.", "check_against_measurements": {"summary": "The valence offsets were compared with published measurements on 103 pairs, whatever face was measured, and the conduction offsets on 40, many of them derived from measured gaps. They were 0.91 and 0.93 eV off (root mean square). Half of the valence offsets were within 0.38 eV, but 19 missed by over 1 eV, and the worst by 3.9 eV. Sorted afterwards, those with a face that is said to be made neutral by a partly filled plane, or with a warning of a field, did no better than predicting no change, and those with a gap of over 6 eV were about 1.2 eV off. The work and the dipole are unchecked. About a fifth of the library was added after this comparison: most of its magnets, ordered alloys and semimetals, every crystal of over 24 atoms, and those with Pr, Nd or a noble gas.", "properties": {"valence offset": {"bar": "missed, with a mean error in a change of 0.92 eV, against a bar of 0.35 and 1.76 for predicting no change", "least_change_taken_as_resolved": "0.95 eV"}, "conduction offset": {"bar": "missed, with a mean error in a change of 0.70 eV, against a bar of 0.35 and 1.42 for predicting no change", "least_change_taken_as_resolved": "0.95 eV"}}}, "known_limit": "Our DFT code often warns that a k-mesh, which is shifted off Γ, lacks the crystal's symmetry. For 107 bulk crystals with that warning, the HSE06 gaps were within 0.1 eV of VASP's. Its effect on the slabs is untested.", "warnings": ["Nothing tests how far the two crystals would react in time, or whether this interface could be grown. Other faces, endings or oxygen contents can give very different values."], "caution": "Some of these results are doubtful; see the notes after them.", "substrate": {"formula": "YCuS2", "space_group": "Pnma", "lattice_lengths_A": [13.398, 3.93, 6.229], "face": "(100)", "cells_in_the_ending": 1, "outer_planes_before_relaxing": "S, Y at 0.9 Å, CuS at 2.2 Å", "on_the_relaxed_bare_face": "each element's outermost atom lies at a depth of 0.0 Å for S, 1.1 Å for Y and 2.1 Å for Cu", "hse06_gap_eV": 2.65, "r2scan_rvv10_gap_without_spin_orbit_coupling_eV": 1.89, "spin_orbit_coupling_included": true, "bare_ionisation_energy_eV": 6.23, "bare_electron_affinity_eV": 3.58}, "film": {"formula": "PbSe", "space_group": "Fm-3m", "lattice_lengths_A": [6.145, 6.145, 6.145], "face": "(100)", "cells_in_the_ending": 1, "outer_planes_before_relaxing": "PbSe, PbSe at 3.1 Å", "on_the_relaxed_bare_face": "each element's outermost atom lies at a depth of 0.0 Å for Se and 0.0 Å for Pb", "note": "The lattice lengths are the unstrained crystal's, and the bare levels the strained film's.", "hse06_gap_eV": 0.15, "r2scan_rvv10_gap_without_spin_orbit_coupling_eV": 0.57, "spin_orbit_coupling_included": true, "bare_ionisation_energy_eV": 4.47, "bare_electron_affinity_eV": 4.31}, "fit": "4 cells of PbSe(100) on 3 of YCuS₂(100), with [001] along [001], in 73.4 Å² and 136 atoms; the film is strained by +1.4% and −4.1% in the plane and +0.6% along its normal", "values": {"valence_offset_eV": 1.13, "conduction_offset_eV": -1.37, "work_of_separation_J_per_m2": 0.4, "shortest_distance_across_A": 2.89, "interface_dipole_eV": -0.63, "alignment": "straddling (type I), with the lower conduction edge in PbSe and the higher valence edge in PbSe"}, "standard_errors": {}, "definitions": {"valence_offset_eV": "The film's valence edge less the substrate's.", "conduction_offset_eV": "The film's conduction edge less the substrate's.", "work_of_separation_J_per_m2": "The energy to part the interface into two relaxed slabs, with the film still strained.", "shortest_distance_across_A": "The shortest distance between an atom of the substrate and one of the film.", "interface_dipole_eV": "How far joining raises the film's levels against the substrate's, from where a common vacuum level puts them."}, "search": ["the learned potential PET-MAD, with D3's dispersion, relaxed 32 placings, and has a work of separation of 0.46 J/m² for this one", "YCuS₂ ends, before relaxing and in one cell of its face, in S, Y at 0.9 Å, CuS at 2.2 Å", "PbSe ends, before relaxing and in one cell of its face, in PbSe, PbSe at 3.1 Å"], "other_endings": [], "bonding": "shortest distance across 2.89 Å (Se–Y, the film's atom first); contacts within 1.17 times their covalent radii and 0.7 Å of both atoms' shortest: Se–Y 1.4 per nm² at 2.89 Å", "structure": {"cell_A": [[0.0, 6.229, 0.0], [-11.79, 0.0, 0.0], [0.0, 0.0, 57.6]], "symbols": "S Y Cu S S Cu Y S S Y Cu S S Cu Y S S Y Cu S S Cu Y S S Y Cu S S Cu Y S S Y Cu S S Cu Y S S Y Cu S S Cu Y S S Y Cu S S Cu Y S S Y Cu S S Cu Y S S Y Cu S S Cu Y S Pb Se Pb Se Pb Se Pb Se Pb Se Pb Se Pb Se Pb Se Pb Se Pb Se Pb Se Pb Se Pb Se Pb Se Pb Se Pb Se Pb Se Pb Se Pb Se Pb Se Pb Se Pb Se Pb Se Pb Se Pb Se Pb Se Pb Se Pb Se Pb Se Pb Se Pb Se Pb Se", "substrate_atoms": 72, "positions_from_the_learned_potential_A": [[-4.91, 4.71, 7.16], [-6.87, 6.04, 8.22], [-4.9, 3.86, 9.27], [-4.91, 1.51, 9.37], [-6.88, 4.64, 10.48], [-6.88, 2.31, 10.49], [-4.91, 6.21, 11.7], [-6.88, 1.49, 12.63], [-4.91, 4.61, 13.86], [-6.88, 3.09, 14.81], [-4.91, 5.46, 15.98], [-4.91, 1.57, 16.08], [-6.88, 4.66, 17.11], [-6.88, 0.77, 17.22], [-4.91, 3.14, 18.39], [-6.88, 1.62, 19.33], [-4.91, 4.74, 20.56], [-6.89, 0.03, 21.48], [-4.91, 3.96, 22.71], [-4.91, 1.61, 22.7], [-6.85, 4.7, 23.84], [-6.92, 2.36, 23.86], [-4.91, 0.2, 24.93], [-6.9, 1.52, 25.97], [-0.98, 4.71, 7.16], [-2.94, 6.04, 8.22], [-0.97, 3.86, 9.27], [-0.98, 1.51, 9.37], [-2.95, 4.64, 10.48], [-2.95, 2.31, 10.49], [-0.98, 6.21, 11.7], [-2.95, 1.49, 12.63], [-0.98, 4.61, 13.86], [-2.95, 3.09, 14.81], [-0.98, 5.46, 15.98], [-0.98, 1.57, 16.08], [-2.95, 4.66, 17.11], [-2.95, 0.77, 17.22], [-0.98, 3.14, 18.39], [-2.95, 1.62, 19.33], [-0.98, 4.74, 20.56], [-2.95, 0.03, 21.45], [-0.98, 3.96, 22.71], [-0.99, 1.61, 22.7], [-2.95, 4.77, 23.85], [-2.95, 2.44, 23.83], [-0.99, 0.21, 24.93], [-2.95, 1.62, 25.95], [-8.84, 4.71, 7.16], [-10.8, 6.04, 8.22], [-8.83, 3.86, 9.27], [-8.84, 1.51, 9.37], [-10.81, 4.64, 10.48], [-10.81, 2.31, 10.49], [-8.84, 6.21, 11.7], [-10.81, 1.49, 12.63], [-8.84, 4.61, 13.86], [-10.81, 3.09, 14.81], [-8.84, 5.46, 15.98], [-8.84, 1.57, 16.08], [-10.81, 4.66, 17.11], [-10.81, 0.77, 17.22], [-8.84, 3.14, 18.39], [-10.81, 1.62, 19.33], [-8.84, 4.74, 20.56], [-10.79, 0.04, 21.48], [-8.84, 3.87, 22.68], [-8.84, 1.53, 22.75], [-10.83, 4.71, 23.84], [-10.77, 2.37, 23.85], [-8.84, 6.16, 25.12], [-10.79, 1.53, 25.97], [-0.05, 2.41, 50.4], [-0.05, 5.51, 50.44], [-0.06, 5.51, 47.53], [-0.06, 2.38, 47.51], [-0.06, 2.4, 44.32], [-0.06, 5.51, 44.32], [-0.06, 5.51, 41.23], [-0.06, 2.4, 41.23], [-0.06, 2.4, 38.13], [-0.06, 5.51, 38.13], [-0.06, 5.51, 35.04], [-0.06, 2.4, 35.04], [-0.05, 2.4, 31.89], [-0.04, 5.55, 31.86], [-11.77, 5.35, 28.92], [-0.01, 2.49, 29.07], [-5.95, 2.41, 50.4], [-5.94, 5.51, 50.44], [-5.96, 5.51, 47.53], [-5.96, 2.38, 47.51], [-5.96, 2.4, 44.32], [-5.96, 5.51, 44.32], [-5.96, 5.51, 41.23], [-5.96, 2.4, 41.23], [-5.96, 2.4, 38.13], [-5.96, 5.51, 38.13], [-5.96, 5.51, 35.04], [-5.96, 2.4, 35.04], [-5.96, 2.41, 31.9], [-5.97, 5.56, 31.86], [-6.02, 5.35, 28.92], [-5.98, 2.5, 29.08], [-3.0, 5.52, 50.4], [-3.0, 2.39, 50.44], [-3.01, 2.39, 47.53], [-3.01, 5.5, 47.51], [-3.01, 5.51, 44.32], [-3.01, 2.4, 44.32], [-3.01, 2.4, 41.23], [-3.01, 5.51, 41.23], [-3.01, 5.51, 38.13], [-3.01, 2.4, 38.13], [-3.01, 2.4, 35.04], [-3.01, 5.51, 35.04], [-3.01, 5.45, 31.75], [-3.0, 2.39, 31.94], [-3.01, 2.32, 28.81], [-2.99, 5.4, 28.75], [-8.9, 5.52, 50.4], [-8.89, 2.39, 50.44], [-8.91, 2.39, 47.53], [-8.9, 5.5, 47.51], [-8.91, 5.51, 44.32], [-8.91, 2.4, 44.32], [-8.91, 2.4, 41.23], [-8.91, 5.51, 41.23], [-8.91, 5.51, 38.13], [-8.91, 2.4, 38.13], [-8.91, 2.4, 35.04], [-8.91, 5.51, 35.04], [-8.9, 5.42, 32.08], [-8.9, 2.5, 32.0], [-8.9, 2.28, 28.23], [-8.88, 5.09, 27.83]], "relaxed_positions_A": [[-4.91, 4.71, 7.16], [-6.87, 6.04, 8.22], [-4.9, 3.86, 9.27], [-4.91, 1.51, 9.37], [-6.88, 4.64, 10.48], [-6.88, 2.31, 10.49], [-4.91, 6.21, 11.7], [-6.88, 1.49, 12.63], [-4.91, 4.61, 13.86], [-6.88, 3.09, 14.81], [-4.91, 5.46, 15.98], [-4.91, 1.57, 16.08], [-6.88, 4.66, 17.11], [-6.88, 0.77, 17.22], [-4.91, 3.14, 18.39], [-6.88, 1.62, 19.33], [-4.91, 4.74, 20.56], [-6.9, 0.02, 21.51], [-4.91, 3.96, 22.71], [-4.91, 1.61, 22.69], [-6.86, 4.71, 23.85], [-6.91, 2.36, 23.84], [-4.91, 0.22, 24.96], [-6.89, 1.56, 25.96], [-0.98, 4.71, 7.16], [-2.94, 6.04, 8.22], [-0.97, 3.86, 9.27], [-0.98, 1.51, 9.37], [-2.95, 4.64, 10.48], [-2.95, 2.31, 10.49], [-0.98, 6.21, 11.7], [-2.95, 1.49, 12.63], [-0.98, 4.61, 13.86], [-2.95, 3.09, 14.81], [-0.98, 5.46, 15.98], [-0.98, 1.57, 16.08], [-2.95, 4.66, 17.11], [-2.95, 0.77, 17.22], [-0.98, 3.14, 18.39], [-2.95, 1.62, 19.33], [-0.98, 4.74, 20.56], [-2.95, 0.02, 21.48], [-0.98, 3.96, 22.71], [-0.98, 1.62, 22.69], [-2.95, 4.77, 23.85], [-2.95, 2.44, 23.8], [-0.98, 0.22, 24.96], [-2.95, 1.65, 25.93], [-8.84, 4.71, 7.16], [-10.8, 6.04, 8.22], [-8.83, 3.86, 9.27], [-8.84, 1.51, 9.37], [-10.81, 4.64, 10.48], [-10.81, 2.31, 10.49], [-8.84, 6.21, 11.7], [-10.81, 1.49, 12.63], [-8.84, 4.61, 13.86], [-10.81, 3.09, 14.81], [-8.84, 5.46, 15.98], [-8.84, 1.57, 16.08], [-10.81, 4.66, 17.11], [-10.81, 0.77, 17.22], [-8.84, 3.14, 18.39], [-10.81, 1.62, 19.33], [-8.84, 4.74, 20.56], [-10.79, 0.02, 21.51], [-8.84, 3.89, 22.69], [-8.84, 1.54, 22.74], [-10.83, 4.71, 23.85], [-10.78, 2.37, 23.83], [-8.85, 6.2, 25.21], [-10.8, 1.57, 25.95], [-0.04, 2.43, 50.36], [-0.04, 5.53, 50.39], [-0.05, 5.53, 47.48], [-0.05, 2.41, 47.46], [-0.05, 2.42, 44.27], [-0.05, 5.54, 44.27], [-0.05, 5.54, 41.18], [-0.05, 2.42, 41.18], [-0.05, 2.42, 38.09], [-0.05, 5.54, 38.09], [-0.05, 5.54, 34.99], [-0.05, 2.42, 34.99], [-0.04, 2.42, 31.87], [-0.03, 5.58, 31.83], [-11.81, 5.41, 28.93], [-0.03, 2.54, 29.02], [-5.93, 2.43, 50.36], [-5.93, 5.53, 50.39], [-5.95, 5.53, 47.48], [-5.94, 2.41, 47.46], [-5.94, 2.42, 44.27], [-5.94, 5.54, 44.27], [-5.94, 5.54, 41.18], [-5.94, 2.42, 41.18], [-5.94, 2.42, 38.09], [-5.94, 5.54, 38.09], [-5.94, 5.54, 34.99], [-5.94, 2.42, 34.99], [-5.96, 2.42, 31.88], [-5.96, 5.58, 31.84], [-5.98, 5.42, 28.93], [-5.95, 2.54, 29.03], [-2.99, 5.54, 50.36], [-2.98, 2.41, 50.39], [-3.0, 2.42, 47.48], [-3.0, 5.52, 47.46], [-3.0, 5.54, 44.27], [-3.0, 2.42, 44.27], [-3.0, 2.42, 41.18], [-3.0, 5.54, 41.18], [-3.0, 5.54, 38.09], [-3.0, 2.42, 38.09], [-3.0, 2.42, 34.99], [-3.0, 5.54, 34.99], [-3.0, 5.47, 31.81], [-3.0, 2.42, 31.92], [-3.0, 2.37, 28.85], [-3.0, 5.44, 28.73], [-8.88, 5.54, 50.36], [-8.88, 2.41, 50.39], [-8.89, 2.42, 47.48], [-8.89, 5.52, 47.46], [-8.89, 5.54, 44.27], [-8.89, 2.42, 44.27], [-8.89, 2.42, 41.18], [-8.89, 5.54, 41.18], [-8.89, 5.54, 38.09], [-8.89, 2.42, 38.09], [-8.89, 2.42, 34.99], [-8.89, 5.54, 34.99], [-8.89, 5.46, 32.03], [-8.89, 2.46, 31.82], [-8.89, 2.32, 28.42], [-8.88, 5.16, 27.9]], "largest_force_eV_per_A": 0.078}, "notes_on_the_results": {"warnings": ["Spin–orbit coupling may close or invert PbSe's gap, so its edges may be out by a few tenths of an eV.", "The comparison with measurements had no search of the whole zone, and took every spin–orbit shift from r²SCAN, so it doesn't test how the edges of PbSe are found here."]}, "run_times": ["structure search with the learned potential PET-MAD and D3 (136 atoms): 172 s on 16 vCPUs (AMD EPYC).", "r²SCAN+rVV10 potentials and edges of a bulk crystal in our DFT code, 2 runs (2 to 16 atoms): 4 to 5 s each on 16 vCPUs (AMD EPYC).", "HSE06 band edges of a bulk crystal in our DFT code, 2 runs (2 to 16 atoms): 6 to 10 s each on 16 vCPUs (AMD EPYC).", "r²SCAN+rVV10 relaxation of a slab in our DFT code, 3 runs (64 to 136 atoms): 78 to 1,231 s each on 16 vCPUs (AMD EPYC, Intel Xeon).", "r²SCAN+rVV10 single point of a slab in our DFT code, 3 runs (64 to 136 atoms): 43 to 213 s each on 16 vCPUs (AMD EPYC, Intel Xeon).", "HSE06 band edges of YCuS₂, at listed points and over the zone, in our DFT code (16 atoms): 17 s on 16 vCPUs (AMD EPYC).", "HSE06 band edges of PbSe, at listed points and over the zone, in our DFT code (2 atoms): 9 s on 16 vCPUs (Intel Xeon).", "HSE06 band edges of PbSe over the zone, without and with spin–orbit coupling, each started from r²SCAN, in our DFT code (2 atoms): 41 s on 16 vCPUs (Intel Xeon)."]}